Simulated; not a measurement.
{"subject": "Segregation of Mg to the Σ5 (310)[001] symmetric tilt boundary of Al (fcc)", "series": ["Guests at the Σ5 (310)[001] symmetric tilt boundary of Al (fcc), in which the guest changes", "Mg at the grain boundaries of Al (fcc), in which the boundary changes", "Mg at the Σ5 (310)[001] symmetric tilt boundary of fcc metals, in which the host changes"], "method": "Plane-wave PAW r²SCAN, at a cutoff of 300 eV, with no spin–orbit coupling, zero-point energy or entropy. The periodic cell has 176 sites and one guest for every 1.01 nm² of the boundary, 10.2 Å from its images. Its size is fixed, and its second boundary, whose atoms are held, is 14.3 Å away. The learned potential PET-MAD proposed forms at the boundary from 22 starts. r²SCAN relaxed 6 of those forms, mostly the likeliest to be lowest. The perfect crystal, in a cell of 256 sites, was searched likewise. The starts had the guest both on sites and in holes, and an atom that it replaces goes to the perfect crystal. A guest beside a vacancy wasn't tried, and a large one may lie lower there. Relaxations ran to 0.015 eV/Å, looser than the program's default, on 4 k-points with a Gaussian smearing of 0.25 eV. Each energy is a single point on 19 k-points, at a smearing of 0.15 eV, with a search for lower electronic states, extrapolated to no smearing. In those the program solves a few k-points and interpolates to the rest, which isn't its default, and the search's trials take a coarser mesh. The other cells' meshes are about as dense. The other methods are such single points on r²SCAN's lowest structures, scaled to their own volume of Al: PBEsol (300 eV, lengths × 1.0048) and RPBE (300 eV, lengths × 1.0177). Neighbours are an element's atoms up to 1.25 times as far as its nearest. A Bader charge is left out where the program warned that the basins are ill-defined. A segregation energy is a form's energy less that of the guest's lowest form in the perfect crystal, so a negative one means that the boundary binds it. Whether the guest would dissolve or precipitate isn't tested.", "known_errors": "In our tests on 14 cases in metals, twice the area moved the lowest segregation energy by 0.04 eV on average (6% of the mean size, and at most 0.20 eV), and the change in the work of separation by 0.05 eV on average (5% of the mean size, and at most 0.39 eV). Harder searches on other potentials found a form over 0.05 eV lower, in the bulk or at the boundary, in none of 40 random cases, and on the faces in 1 of 40.", "lab_check": "This sort missed its lab check, of segregation energies in metals. Differences between guests' enthalpies in one metal were off by 0.43 eV, or 139% of their measured size. The median of three of our higher-energy boundaries stood for a polycrystal. Ours is the lowest site's energy at 0 K, while a measurement is made hot, and averages over many sites.", "clean_boundary": {"method": "r²SCAN", "crystal": "fcc", "sigma": 5, "disorientation_deg": 36.87, "energy_J_m2": 0.631, "excess_volume_A": 0.43, "work_of_separation_J_m2": 1.7, "roomiest_hole_radius_A": 2.3, "roomiest_hole_radius_in_the_bulk_A": 2.0, "repeat_in_coincidence_cells": 1, "found_by": "A search of 11,416 trials on interatomic potentials, ranked by the learned PET-MAD, varied the grains' slide, the boundary's number of atoms and its repeat, at the crystal's composition. r²SCAN relaxed the lowest candidates, and this is the lowest of those that ended soundly, or the simplest that ties with it."}, "in_the_perfect_crystal": [{"form": "in place of Al", "r²SCAN": {"site_without_the_guest": {"neighbours": "12 Al at a mean 2.82 Å", "Voronoi_volume_A3": 15.9}, "guest_to_neighbours_A": {"Al": [2.86, 2.86, 2.86, 2.86, 2.86, 2.86, 2.86, 2.86, 2.86, 2.86, 2.86, 2.86]}, "guest_Voronoi_volume_A3": 16.5, "largest_move_of_the_host_A": 0.03, "guest_Bader_charge_e": 1.55}}], "at_the_boundary": [{"form": "in place of Al, on the plane (the roomiest site)", "such_places_per_nm2": 3.96, "r²SCAN": {"site_without_the_guest": {"neighbours": "14 Al at a mean 3.08 Å", "Voronoi_volume_A3": 19.9}, "guest_to_neighbours_A": {"Al": [2.94, 2.94, 3.01, 3.02, 3.02, 3.02, 3.16, 3.17, 3.18, 3.19, 3.19, 3.2, 3.24, 3.24]}, "guest_Voronoi_volume_A3": 20.6, "largest_move_of_the_host_A": 0.09, "segregation_energy_eV": -0.59}}, {"form": "in place of Al, 1.8 Å from the plane", "such_places_per_nm2": 7.93, "r²SCAN": {"site_without_the_guest": {"neighbours": "11 Al at a mean 2.84 Å", "Voronoi_volume_A3": 17.2}, "guest_to_neighbours_A": {"Al": [2.78, 2.78, 2.9, 2.9, 2.91, 2.91, 2.91, 2.96, 2.97, 2.97, 3.18, 3.36]}, "guest_Voronoi_volume_A3": 18.6, "largest_move_of_the_host_A": 0.29, "segregation_energy_eV": -0.09}}, {"form": "in place of Al, 2.4 Å from the plane", "such_places_per_nm2": 7.93, "r²SCAN": {"site_without_the_guest": {"neighbours": "12 Al at a mean 2.87 Å", "Voronoi_volume_A3": 16.6}, "guest_to_neighbours_A": {"Al": [2.76, 2.76, 2.86, 2.86, 2.86, 2.87, 2.9, 2.91, 2.93, 2.94, 3.19, 3.19]}, "guest_Voronoi_volume_A3": 17.5, "largest_move_of_the_host_A": 0.11, "segregation_energy_eV": -0.05}}, {"form": "in place of Al, 3.0 Å from the plane", "such_places_per_nm2": 7.93, "r²SCAN": {"site_without_the_guest": {"neighbours": "12 Al at a mean 2.85 Å", "Voronoi_volume_A3": 16.3}, "guest_to_neighbours_A": {"Al": [2.78, 2.78, 2.84, 2.84, 2.84, 2.87, 2.89, 2.89, 2.9, 2.9, 2.92, 3.24]}, "guest_Voronoi_volume_A3": 17.0, "largest_move_of_the_host_A": 0.11, "segregation_energy_eV": -0.01}}, {"form": "in place of Al, 3.7 Å from the plane (the tightest site)", "such_places_per_nm2": 7.93, "r²SCAN": {"site_without_the_guest": {"neighbours": "12 Al at a mean 2.82 Å", "Voronoi_volume_A3": 15.9}, "guest_to_neighbours_A": {"Al": [2.8, 2.84, 2.84, 2.84, 2.85, 2.85, 2.86, 2.87, 2.87, 2.88, 2.88, 2.88]}, "guest_Voronoi_volume_A3": 16.5, "largest_move_of_the_host_A": 0.09, "segregation_energy_eV": 0.01}}, {"form": "in place of Al, 1.3 Å from the plane", "such_places_per_nm2": 7.93, "r²SCAN": {"site_without_the_guest": {"neighbours": "10 Al at a mean 2.79 Å", "Voronoi_volume_A3": 16.9}, "guest_to_neighbours_A": {"Al": [2.64, 2.77, 2.82, 2.82, 2.89, 2.89, 2.94, 2.94, 3.05, 3.05]}, "guest_Voronoi_volume_A3": 18.6, "largest_move_of_the_host_A": 0.35, "guest_Bader_charge_e": 1.5, "segregation_energy_eV": 0.11}}], "lowest_form": {"segregation_energy_eV": {"r²SCAN": -0.59, "PBEsol": -0.49, "RPBE": -0.49}, "agreement": "The methods agree on the sign. In r²SCAN, PBEsol and RPBE the boundary binds the guest. They span 0.10 eV, or 17% of the largest."}, "cohesion": {"method": "The cell is parted at the weakest cut that was found for the clean boundary (others may be as weak) by 13 Å of vacuum, with a dipole correction, and relaxed. The change in the work of separation is the guest's energy on the faces less that in its lowest form at the boundary (Rice and Wang's measure), so a positive one strengthens it and a negative one embrittles it. This is ideal brittle parting, with no plasticity, and it matters only as far as the guest gathers there. r²SCAN relaxed 4 of the potential's forms on the faces.", "lab_check": "This sort passed its lab check, of the sign of a guest's effect on cohesion in metals. Most of those measurements are loose, and the size of the change is unchecked.", "with_the_guest_in_its_lowest_form_on_or_just_under_either_face": {"form": "in place of Al, 0.2 Å beyond the outermost plane of a face", "r²SCAN": {"site_without_the_guest": {"neighbours": "6 Al at a mean 2.76 Å"}, "guest_to_neighbours_A": {"Al": [2.89, 2.89, 2.91, 2.93, 2.94, 2.94]}, "largest_move_of_the_host_A": 0.11, "guest_Bader_charge_e": 1.28, "change_in_work_function_eV": -0.24, "segregation_energy_eV": -0.39}, "change_in_work_of_separation_eV_per_guest": {"r²SCAN": 0.21, "PBEsol": 0.1, "RPBE": 0.18}, "at_this_coverage": {"r²SCAN": {"J_m2": 0.03, "percent_of_the_clean_work": 2.0}}, "agreement": "The methods agree on the sign. In r²SCAN, PBEsol and RPBE it raises the work of separation of the boundary. They span 0.11 eV, or 52% of the largest."}, "with_the_guest_left_where_that_cut_finds_it": {"form": "in place of Al, 0.2 Å beneath the outermost plane of a face", "r²SCAN": {"site_without_the_guest": {"neighbours": "8 Al at a mean 2.82 Å"}, "guest_to_neighbours_A": {"Al": [2.88, 2.88, 2.95, 2.95, 3.01, 3.03, 3.05, 3.06]}, "largest_move_of_the_host_A": 0.14, "guest_Bader_charge_e": 1.37, "change_in_work_function_eV": -0.09, "segregation_energy_eV": -0.36}, "change_in_work_of_separation_eV_per_guest": {"r²SCAN": 0.23, "PBEsol": 0.14, "RPBE": 0.19}, "at_this_coverage": {"r²SCAN": {"J_m2": 0.04, "percent_of_the_clean_work": 2.1}}, "agreement": "The methods agree on the sign. In r²SCAN, PBEsol and RPBE it raises the work of this parting, which isn't the easiest. They span 0.09 eV, or 39% of the largest."}}, "structure": {"about": "The lowest form at the boundary, relaxed in r²SCAN, in Å, from the guest outwards. The boundary is normal to z.", "cell": [[7.989, 6.316, 0.0], [-7.989, 6.316, 0.0], [0.0, 0.0, 28.652]], "atoms": "Mg 0.00 0.00 0.00; Al 2.04 -2.12 0.00; Al -2.04 -2.12 -0.01; Al 2.04 1.81 1.30; Al -2.04 1.80 1.29; Al 2.05 1.80 -1.30; Al -2.05 1.80 -1.30; Al 0.00 -2.61 1.79; Al 0.00 -2.62 -1.80; Al 2.00 -0.70 2.37; Al -2.01 -0.70 2.37; Al 2.00 -0.71 -2.38; Al -2.01 -0.71 -2.38; Al -0.01 1.16 3.03; Al 0.00 1.15 -3.03; Al 3.98 -0.02 0.03; Al -3.98 -0.01 0.02; Al 0.00 3.71 -1.79; Al -0.01 3.72 1.79; Al -0.01 -1.34 4.29; Al 0.00 -1.35 -4.30; Al -2.01 4.27 -0.01; Al 2.01 4.27 -0.01; Al 3.99 -2.59 1.83; Al 4.00 -2.60 -1.83; Al -4.01 -2.59 1.83; Al -4.00 -2.60 -1.83; Al -2.01 -4.55 1.29; Al 2.00 -4.56 1.29; Al 2.00 -4.57 -1.29; Al -2.00 -4.57 -1.29; Al 4.00 1.15 3.06; Al -4.01 1.15 3.06; Al 4.00 1.14 -3.07; Al -4.01 1.14 -3.07; Al 1.98 3.09 3.74; Al 1.99 3.08 -3.75; Al -2.00 3.09 3.74; Al -2.00 3.08 -3.75; Al 1.99 -3.23 3.73; Al -2.00 -3.23 3.73; Al 1.99 -3.24 -3.73; Al -2.00 -3.24 -3.74; Al 1.99 0.54 4.95; Al 1.99 0.53 -4.95; Al -2.00 0.54 4.95; Al -2.00 0.53 -4.95; Al 0.00 -5.16 3.04; Al 0.00 -5.17 -3.05; Al 3.99 -1.35 4.31; Al 3.99 -1.35 -4.32; Al -4.00 -1.35 4.31; Al -4.00 -1.36 -4.32; Al -0.01 2.43 5.58; Al -0.01 2.43 -5.59; Al 0.00 6.31 0.03; Al 5.99 -0.71 2.39; Al 6.00 -0.72 -2.40; Al -6.00 -0.71 2.39; Al -6.00 -0.72 -2.40; Al 0.00 4.96 -4.31; Al -0.01 4.97 4.31; Al -0.01 -3.88 5.58; Al -0.01 -3.88 -5.59; Al 1.99 -1.98 6.22; Al -2.01 -1.98 6.22; Al 1.99 -1.98 -6.22; Al -2.00 -1.98 -6.22; Al -0.01 -0.08 6.84; Al -0.01 -0.09 -6.85; Al 3.99 2.43 5.58; Al 3.99 2.43 -5.59; Al -4.00 2.43 5.59; Al -4.00 2.43 -5.59; Al 5.99 0.54 4.96; Al 5.99 0.54 -4.97; Al -6.00 0.54 4.96; Al -6.00 0.53 -4.97; Al 1.99 4.34 6.22; Al 1.99 4.33 -6.23; Al -2.01 4.34 6.22; Al -2.01 4.33 -6.23; Al 3.98 -0.08 6.84; Al 3.98 -0.09 -6.85; Al -4.00 -0.08 6.84; Al -4.01 -0.09 -6.85; Al 1.98 1.81 7.49; Al 1.99 1.80 -7.49; Al -2.01 1.81 7.49; Al -2.01 1.80 -7.49; Al -0.01 -2.61 8.11; Al -0.01 -2.61 -8.12; Al -0.01 3.71 8.11; Al -0.01 3.70 -8.12; Al 1.98 -4.51 7.49; Al -2.01 -4.51 7.49; Al 1.99 -4.51 -7.49; Al -2.01 -4.51 -7.49; Al 1.98 -0.71 8.75; Al 1.98 -0.71 -8.75; Al -2.01 -0.71 8.75; Al -2.01 -0.71 -8.75; Al -0.01 6.23 6.84; Al -0.01 6.23 -6.85; Al 3.98 -2.61 8.11; Al 3.98 -2.61 -8.12; Al -4.01 -2.61 8.11; Al -4.01 -2.61 -8.12; Al -0.02 1.19 9.38; Al -0.02 1.18 -9.38; Al 3.98 1.19 9.38; Al 3.98 1.19 -9.39; Al -4.01 1.19 9.38; Al -4.01 1.19 -9.39; Al 5.97 -0.71 8.75; Al 5.98 -0.71 -8.76; Al -6.01 -0.71 8.75; Al -6.00 -0.71 -8.76; Al 1.98 3.08 10.03; Al 1.98 3.07 -10.03; Al -2.02 3.07 10.03; Al -2.02 3.07 -10.03; Al -0.02 -1.36 10.60; Al -0.02 -5.13 9.38; Al -0.02 -1.36 -10.61; Al -0.02 -5.13 -9.38; Al 1.98 -3.24 10.03; Al 1.98 -3.24 -10.03; Al -2.02 -3.24 10.03; Al -2.01 -3.24 -10.03; Al 3.98 -1.36 10.60; Al 3.98 -1.36 -10.61; Al -4.01 -1.36 10.60; Al -4.01 -1.36 -10.61; Al 1.98 0.57 11.29; Al 1.98 0.57 -11.29; Al -2.02 0.57 11.29; Al -2.02 0.57 -11.29; Al -0.02 4.96 10.60; Al -0.02 4.96 -10.61; Al -0.02 2.43 11.95; Al -0.02 2.44 -11.95; Al -0.02 -3.88 11.95; Al -0.02 -3.88 -11.95; Al 5.97 0.57 11.29; Al 5.97 0.57 -11.29; Al -6.01 0.57 11.29; Al -6.01 0.57 -11.29; Al 3.97 2.43 11.95; Al 3.97 2.43 -11.95; Al -4.02 2.44 11.95; Al 1.98 -1.99 12.53; Al -4.01 2.44 -11.95; Al 1.98 -1.99 -12.53; Al -2.02 -1.99 12.53; Al -2.02 -1.99 -12.53; Al -0.02 -0.04 13.04; Al -0.02 -0.04 -13.04; Al 1.98 4.33 12.53; Al 1.98 4.33 -12.53; Al -2.02 4.33 12.53; Al -2.02 4.33 -12.53; Al 3.97 -0.04 13.04; Al 3.97 -0.04 -13.04; Al -4.02 -0.04 13.04; Al -4.02 -0.04 -13.04; Al -0.02 6.27 13.04; Al -0.02 6.27 -13.04; Al -0.02 -2.52 14.32; Al 1.98 1.73 14.32; Al -2.02 1.73 14.32; Al -0.02 3.79 14.32; Al 3.97 -2.52 14.32; Al -4.02 -2.52 14.32; Al 1.98 -4.58 14.32; Al -2.02 -4.58 14.32"}, "run_times": ["relaxations with the learned potential PET-MAD, which propose the guest's sites, 3 runs (176 to 256 atoms): 211 to 571 s each on 16 vCPUs (AMD EPYC).", "r²SCAN relaxation, 18 runs (176 to 257 atoms): 44 to 206 s each on 8 vCPUs (AMD EPYC, AMD EPYC 9755, Intel Xeon).", "r²SCAN single point, with a search for lower electronic states, in the DFT code, 2 runs (256 atoms): 177 to 224 s each on 32 vCPUs (AMD EPYC, Intel Xeon).", "PBEsol stresses of the perfect crystal, for its lattice, in the DFT code (1 atoms): 4 s on 16 vCPUs (AMD EPYC).", "PBEsol single point, with a search for lower electronic states, in the DFT code, 5 runs (176 to 256 atoms): 13 to 20 s each on one H100.", "RPBE stresses of the perfect crystal, for its lattice, in the DFT code (1 atoms): 4 s on 16 vCPUs (AMD EPYC).", "RPBE single point, with a search for lower electronic states, in the DFT code, 5 runs (176 to 256 atoms): 14 to 24 s each on one H100.", "r²SCAN single point, with a search for lower electronic states, in the DFT code, 7 runs (176 atoms): 140 to 444 s each on 16 vCPUs (AMD EPYC, Intel Xeon).", "PBEsol single point, with a search for lower electronic states, in the DFT code, 2 runs (176 atoms): 172 to 291 s each on 16 vCPUs (Intel Xeon).", "RPBE single point, with a search for lower electronic states, in the DFT code, 2 runs (176 atoms): 108 to 114 s each on 16 vCPUs (AMD EPYC).", "r²SCAN single point, with a search for lower electronic states, in the DFT code, 4 runs (176 to 177 atoms): 19 to 21 s each on one H100."]}